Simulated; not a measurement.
{"formula": "Na5Cm4Si4O17", "space_group": "I-4", "property": "magnetic ground state among collinear orders", "method": {"name": "r²SCAN", "program": "dft", "known_error": "On compounds of Ce, Yb and the actinides in our tests, it told rightly whether a magnet has a net moment or is an antiferromagnet in 29 of 41, and gave moments to 30 of 43 that have no magnetic order."}, "notes": ["The moments are spins alone, and a site's is that within a sphere whose radius is about 0.4 of its atom's shortest bond.", "A label such as O1 counts that element's sites, in the structure's order.", "The values with spin–orbit coupling rest on a further run, with no atom moved and the spins started along c. All the others leave it out.", "Nearly all the compounds of Cm from which the hull is built are copies of like elements' compounds, so a missing competing phase is likelier than usual."], "caution": "Some of these results are doubtful; see the notes after them.", "values": {"magnetic_order": "ferromagnetic", "kind_of_order_is_decided_in_this_method": false, "net_moment_μB_per_formula_unit": 27.0, "magnetisation_T": 0.83, "site_moments_μB": {"Cm": 6.28, "O1": -0.34}, "with_spin_orbit": {"sizes_of_spin_moments_μB": {"Cm": 6.06, "O": {"from": 0.0, "to": 0.2}}, "net_spin_moment_μB_per_formula_unit": 26.3}, "without_it_on_the_same_k_points": {"sizes_of_spin_moments_μB": {"Cm": 6.28, "O": {"from": 0.0, "to": 0.34}}, "net_spin_moment_μB_per_formula_unit": 27.0}, "list_of_orders": [{"order": "spins opposed in none of the Cm–Cm pairs at 3.50 Å, half at 4.57 Å, none at 4.94 Å and all at 5.52 Å", "energy_meV_per_magnetic_atom": -6.3}, {"order": "parallel spins", "energy_meV_per_magnetic_atom": 0}, {"order": "spins opposed in all of the Cm–Cm pairs at 3.50 Å, none at 4.57 Å, none at 4.94 Å and none at 5.52 Å", "energy_meV_per_magnetic_atom": 4.7}, {"order": "spins opposed in none of the Cm–Cm pairs at 3.50 Å, all at 4.57 Å, none at 4.94 Å and none at 5.52 Å", "energy_meV_per_magnetic_atom": 5.0}, {"order": "spins opposed in half of the Cm–Cm pairs at 3.50 Å, none at 4.57 Å, all at 4.94 Å and none at 5.52 Å", "energy_meV_per_magnetic_atom": 35}]}, "structure": {"cell": {"a": 11.758, "c": 5.515}, "sites": [["Na", "2a", 0, 0, 0], ["Na", "8g", 0.0903, 0.3952, 0.4817], ["Cm", "8g", 0.1133, 0.8221, 0.4771], ["Si", "8g", 0.1044, 0.2514, 0.9881], ["O", "2b", 0, 0, 0.5], ["O", "8g", 0.0347, 0.2193, 0.7416], ["O", "8g", 0.0487, 0.1866, 0.2198], ["O", "8g", 0.1094, 0.3883, 0.03], ["O", "8g", 0.2059, 0.7663, 0.0657]], "relaxed_in": "r²SCAN", "starting_structure": "a guess, made by putting other elements into another crystal's structure, with its cell estimated from like compounds, by learned potentials and a fit to DFT's volumes"}, "ground_state": {"method": "r²SCAN", "program": "dft", "energy_above_hull_meV_per_atom": 15}, "notes_on_the_results": {"notes": ["Opposed spins lay about as low or lower in the rougher runs, and that order may not have been relaxed in the structure by which parallel spins then gained, so the kind of order isn't decided.", "By their coarse meshes of k-points, the list's energies can be several meV off.", "The pairs that O bridges at over 140° are Cm–O–Cm at 4.96 Å (174°).", "This is the lowest state found from ten collinear starts. The list's distances and energies, per Cm, are from rougher runs with fewer k-points, on the structure to which parallel spins first relaxed. With the two compared states relaxed and with the full k-points, the best other state lies 1.5 meV per Cm higher. The list leaves out further states, from +7.4 up.", "Parallel spins gain 14.5 meV per Cm by a distortion that changes the crystal's symmetry, to which an opposed order led, and the comparison allows for that. Much of that gain may come from another filling of the f orbitals, and not from the atoms' moves.", "A distortion to a lower symmetry strains the crystal by up to 0.3% and shifts atoms by up to 0.07 Å, which is averaged out in the structure that is given. Before that averaging, half of Cm has 8 O at 2.32 to 2.59 Å and half has 8 O at 2.32 to 2.61 Å.", "In r²SCAN, a gap as narrow as this crystal's is often half the real one, or less."]}}